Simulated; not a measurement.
{"property": "ideal strength in uniaxial strain", "host": "LiNbO3", "host_structure": "LiNbO3-type", "load": "uniaxial strain normal to (1 0 -1 0)", "series": ["Ideal strengths of LiNbO3-type LiNbO3", "The ideal strength of LiNbO3-type crystals in uniaxial strain normal to (1 0 -1 0)"], "definition": "The crystal is stretched along z, the normal to (1 0 -1 0), with that plane's lattice held, as in a film on a rigid substrate. Its atoms relax, and its planes may slide. The x axis is along [-1 2 -1 0]. The ideal strength is the first peak of the true stress against the engineering strain, along a path that keeps the cell's periodicity and the symmetry that the load leaves. It is an upper bound for a crystal with no defects, and real ones usually fail far below it.", "method": "r²SCAN, PBEsol and RPBE each relaxed the crystal and followed its own path, in VASP 6.6.1 (a patched build), in a cell of 10 atoms with 200 k-points and Gaussian smearing of 0.07 eV. All values are from plane waves to 600 eV and the PAW datasets Li_sv_GW, Nb_sv_GW and O_GW_new. Stresses were corrected for the basis's Pulay stress. An optimiser of ours relaxed whatever the load's symmetry leaves free, until what was left should change the stress by about 1% or 0.02 GPa, though a point, even the peak, can be some 6% high where the crystal is about to give way. The highest point was then nudged, within that symmetry, and relaxed again more tightly. A fall of under 2% or 0.03 GPa isn't counted as a peak. The peak is the highest calculated point, so its strain can be off by half a step, and its stress can be about 2% low. HSE06 is a single point at r²SCAN's peak, on 27 k-points. Its stress is the slope of its energy along that path, with r²SCAN's change to the finer mesh added, so it only estimates its own peak. The runs had no spin. r²SCAN's path was tested near its highest stress, and further back if it was unstable there. The test took the phonons by finite displacements (Phonopy), at the 2 wavevectors of a supercell of 20 atoms with 32 k-points, and long waves in every direction from the elastic constants under that stress. It misses instabilities at other wavevectors, and any that has healed by that strain. Wavevectors are in the conventional cell's reciprocal vectors. Gaps are those on the k-mesh. There is no spin–orbit coupling, zero-point motion or temperature.", "known_errors": "Values of this sort haven't been checked against measurements. In a sample of cases, a finer k-mesh with less smearing moved most peaks by under 1%, but several metals' by up to 7%. Where a curve pauses, the mesh can also decide whether that pause counts as the first peak, and so change the value severalfold. Single points in a second code, our DFT code, on the same structures gave most peak stresses within 2%, and all over 1 GPa within 6%. Where PBEsol's peak was estimated in the same way as HSE06's, as a test, it missed that functional's own by 1% at the median, but by over 10% in a few cases.", "doubts": ["Some of these results are doubtful; see the notes after them."], "peak_stress_GPa": {"r2SCAN": 10.0, "PBEsol": 9.61, "RPBE": 4.28, "HSE06": 8.77}, "agreement": "The methods span 5.72 GPa, or 70% of their mean size.", "strain_at_the_peak_percent": {"r2SCAN": 7.5, "PBEsol": 8.1, "RPBE": 4.5}, "how_the_path_ends": {"r2SCAN, PBEsol and RPBE": "The stress passes through a smooth peak."}, "earlier_instability": "In r²SCAN no tested phonon or long wave is clearly unstable at a strain of 7.5%, where the stress is 100% of its highest.", "peak_stress_over_modulus_under_this_load_r2SCAN": 0.048, "unstrained_crystal": {"space_group": "R3c (161)", "conventional_cell_to_which_the_indices_refer": {"r2SCAN": {"a_ang": 5.136, "c_ang": 13.883, "gamma": 120.0}, "PBEsol": {"a_ang": 5.135, "c_ang": 13.827, "gamma": 120.0}, "RPBE": {"a_ang": 5.25, "c_ang": 14.182, "gamma": 120.0}}, "modulus_under_this_load_from_the_elastic_constants_r2SCAN_GPa": 208, "the_same_from_a_parabola_through_the_path's_first_three_points_r2SCAN_GPa": 204, "structure_r2SCAN": {"cell_ang": [[0.0, 4.628, 2.965], [2.568, 4.628, -1.483], [-2.568, 4.628, -1.483]], "atoms_ang": ["Li 0.000 3.916 0.000", "Li 0.000 10.857 0.000", "Nb 0.000 -0.002 0.000", "Nb 0.000 6.940 0.000", "O -0.918 5.503 -1.284", "O -0.653 5.503 1.437", "O 1.571 5.503 -0.153", "O 0.653 7.816 -1.529", "O 0.997 7.816 1.330", "O -1.651 7.816 0.198"]}}, "path_r2SCAN": {"columns": ["strain_percent", "stress_GPa", "energy_meV_per_atom", "volume_change_percent", "the_Li–O_bond_that_stretches_most_ang", "gap_eV"], "rows": ["0.0 | 0.0 | 0.0 | 0.0 | 2.049 | 4.0", "1.2 | 2.31 | 0.8 | 1.2 | 2.078 | 3.98", "3.0 | 5.24 | 5.1 | 3.0 | 2.132 | 3.87", "6.0 | 8.92 | 19.2 | 6.0 | 2.237 | 3.69", "7.5 | 10.0 | 28.6 | 7.5 | 2.339 | 3.55", "8.2 | 9.91 | 33.2 | 8.2 | 2.448 | 3.46"]}, "tests_of_stability_r2SCAN": {"columns": ["strain_percent", "lowest_phonon", "stiffness_of_the_softest_long_wave_GPa"], "rows": ["7.5 | 2.82 THz at q = (0.5, 0, -1) | 16.4"]}, "path_PBEsol_strain_percent_and_stress_GPa": "0.0 -0.01; 1.2 2.25; 3.0 5.2; 6.0 8.78; 7.5 9.61; 8.1 9.61; 9.0 9.53; 12.0 8.6", "path_RPBE_strain_percent_and_stress_GPa": "0.0 -0.02; 1.2 1.67; 3.0 3.55; 3.8 4.06; 4.5 4.28; 5.2 4.17; 6.0 4.01", "at_the_highest_stress_r2SCAN": {"space_group": "Cc (9)", "stresses_xx_yy_zz_yz_xz_xy_GPa_tension_positive": [3.05, 2.95, 10.0, 0.0, 0.0, 0.0], "bonds_in_the_cell_with_their_lengths_unstrained_and_here_ang": ["2 Li–O: 2.05 to 2.34", "2 Nb–O: 2.13 to 2.37", "2 Li–O: 2.24 to 2.39", "2 Li–O: 2.05 to 2.17", "2 Nb–O: 1.88 to 1.93", "2 Li–O: 2.05 to 2.09", "2 Nb–O: 1.88 to 1.91", "2 more sets", "2 Nb–O: 2.13 to 2.08", "2 Nb–O: 1.88 to 1.83", "2 Li–O: 2.24 to 2.16"], "structure": {"cell_ang": [[0.0, 4.523, 3.188], [2.568, 4.68, -1.594], [-2.568, 4.68, -1.594]], "atoms_ang": ["Li 0.016 3.917 -0.058", "Li -0.016 10.858 -0.058", "Nb -0.050 0.006 -0.088", "Nb 0.050 6.948 -0.088", "O -0.974 5.557 -1.259", "O -0.618 5.471 1.638", "O 1.508 5.471 -0.233", "O 0.618 7.889 -1.550", "O 1.060 7.733 1.361", "O -1.594 7.818 0.335"]}}, "gaps_there_on_HSE06's_mesh_eV": {"HSE06": 4.56, "r2SCAN": 3.55}, "notes_on_the_results": {"doubts": ["The functionals peak at very different strains, so they may not fail in the same way."]}, "run_times": ["r²SCAN relaxation of the crystal, in VASP (10 atoms): 653 s on 32 vCPUs (AMD EPYC).", "r²SCAN relaxations along the path, in VASP, 2 runs (10 atoms): 1,342 to 1,381 s each on 32 vCPUs (AMD EPYC).", "HSE06 single point at the peak, in VASP (10 atoms): 558 s on 32 vCPUs (AMD EPYC).", "r²SCAN single point at the peak, in VASP (10 atoms): 29 s on 32 vCPUs (AMD EPYC).", "r²SCAN phonons and stiffness of the unstrained crystal, in VASP (20 atoms): 1,820 s on 32 vCPUs (AMD EPYC).", "r²SCAN phonons and stiffness of the strained crystal, in VASP (20 atoms): 4,442 s on 32 vCPUs (AMD EPYC).", "PBEsol relaxation of the crystal, in VASP (10 atoms): 86 s on 32 vCPUs (AMD EPYC).", "PBEsol relaxations along the path, in VASP (10 atoms): 1,367 s on 32 vCPUs (AMD EPYC).", "RPBE relaxation of the crystal, in VASP (10 atoms): 157 s on 32 vCPUs (Intel Xeon).", "RPBE relaxations along the path, in VASP (10 atoms): 912 s on 32 vCPUs (AMD EPYC)."]}